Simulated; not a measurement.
{"material": "Fm-3m CaF₂(111) on P6₃mc ZnO(0001)A", "family": "junctions of semiconductors and insulators", "design": {"substrate": "ZnO", "film": "CaF2", "fit": 1}, "method": "One abrupt interface between two stoichiometric slabs in vacuum, at 0 K, with the film strained to the substrate. Indices are on the axes of each space group's standard setting. Each crystal was relaxed beforehand in r²SCAN+rVV10 in VASP. The learned potential PET-MAD ranked its faces and endings, and with D3 chose the arrangement, and but for magnetic metals and some other magnets set the film's thinning and inner displacements and each slab's far face, which DFT holds as they are. r²SCAN+rVV10 in our DFT code (PAW, 480 eV, dipole correction) relaxed up to 6 Å on each side of the interface, and the same atoms of each slab alone, for up to three pairs of endings. The values are those of the pair with the highest work of separation less the cost of its two cuts, which is the potential's less what the bare slabs gain in DFT. Band edges are those of the unstrained bulk crystals in HSE06, plus any spin–orbit shift from r²SCAN in VASP, lined up by the atoms' potentials in each slab's middle, and followed to the interface along any field there.", "check_against_measurements": {"summary": "The valence offsets were compared with published measurements on 103 pairs, whatever face was measured, and the conduction offsets on 40, many of them derived from measured gaps. They were 0.91 and 0.93 eV off (root mean square). Half of the valence offsets were within 0.38 eV, but 19 missed by over 1 eV, and the worst by 3.9 eV. Sorted afterwards, those with a face that is said to be made neutral by a partly filled plane, or with a warning of a field, did no better than predicting no change, and those with a gap of over 6 eV were about 1.2 eV off. The work and the dipole are unchecked. About a fifth of the library was added after this comparison: most of its magnets, ordered alloys and semimetals, every crystal of over 24 atoms, and those with Pr, Nd or a noble gas.", "properties": {"valence offset": {"bar": "missed, with a mean error in a change of 0.92 eV, against a bar of 0.35 and 1.76 for predicting no change", "least_change_taken_as_resolved": "0.95 eV"}, "conduction offset": {"bar": "missed, with a mean error in a change of 0.70 eV, against a bar of 0.35 and 1.42 for predicting no change", "least_change_taken_as_resolved": "0.95 eV"}}}, "known_limit": "Our DFT code often warns that a k-mesh, which is shifted off Γ, lacks the crystal's symmetry. For 107 bulk crystals with that warning, the HSE06 gaps were within 0.1 eV of VASP's. Its effect on the slabs is untested.", "warnings": ["Nothing tests how far the two crystals would react in time, or whether this interface could be grown. Other faces, endings or oxygen contents can give very different values."], "caution": "Some of these results are doubtful; see the notes after them.", "substrate": {"formula": "ZnO", "space_group": "P6_3mc", "lattice_lengths_A": [3.232, 3.232, 5.202], "face": "(0001)A", "cells_in_the_ending": 4, "outer_planes_before_relaxing": "Zn₃, O₄ at 0.6 Å, Zn₄ at 2.6 Å", "on_the_relaxed_bare_face": "each element's outermost atom lies at a depth of 0.0 Å for Zn and 0.2 Å for O", "hse06_gap_eV": 2.52, "r2scan_rvv10_gap_without_spin_orbit_coupling_eV": 1.19, "spin_orbit_coupling_included": true, "bare_ionisation_energy_eV": 6.13, "bare_electron_affinity_eV": 3.61}, "film": {"formula": "CaF2", "space_group": "Fm-3m", "lattice_lengths_A": [5.427, 5.427, 5.427], "face": "(111)", "cells_in_the_ending": 1, "outer_planes_before_relaxing": "F, Ca at 0.8 Å, F at 1.6 Å", "on_the_relaxed_bare_face": "each element's outermost atom lies at a depth of 0.0 Å for F and 0.9 Å for Ca", "note": "The lattice lengths are the unstrained crystal's, and the bare levels the strained film's.", "hse06_gap_eV": 9.49, "r2scan_rvv10_gap_without_spin_orbit_coupling_eV": 7.94, "spin_orbit_coupling_included": false, "bare_ionisation_energy_eV": 9.85, "bare_electron_affinity_eV": 0.36}, "fit": "3 cells of CaF₂(111) on 4 of ZnO(0001)A, with [11-2] along [11-20], in 36.2 Å² and 126 atoms; the film is strained by −2.7% and −2.7% in the plane and +3.0% along its normal", "values": {"valence_offset_eV": -1.58, "conduction_offset_eV": 5.39, "work_of_separation_J_per_m2": 0.86, "shortest_distance_across_A": 2.03, "interface_dipole_eV": 2.14, "alignment": "straddling (type I), with the lower conduction edge in ZnO and the higher valence edge in ZnO"}, "standard_errors": {"valence_offset_eV": 0.16, "conduction_offset_eV": 0.16, "interface_dipole_eV": 0.16}, "definitions": {"valence_offset_eV": "The film's valence edge less the substrate's.", "conduction_offset_eV": "The film's conduction edge less the substrate's.", "work_of_separation_J_per_m2": "The energy to part the interface into two relaxed slabs, with the film still strained.", "shortest_distance_across_A": "The shortest distance between an atom of the substrate and one of the film.", "interface_dipole_eV": "How far joining raises the film's levels against the substrate's, from where a common vacuum level puts them.", "standard_errors": "Rough allowances for tied endings, a field in a slab, charge in r²SCAN's bands or a semimetal's gap on the k-mesh. They aren't statistical, and leave out the method's own error."}, "search": ["the learned potential PET-MAD, with D3's dispersion, relaxed 32 placings of 2 pairs of endings, and has a work of separation of 0.94 J/m² for this one", "ZnO(0001)A is made neutral by a partly filled outer plane, and ends, before relaxing and in 4 cells of its face, in Zn₃, O₄ at 0.6 Å, Zn₄ at 2.6 Å", "CaF₂ ends, before relaxing and in one cell of its face, in F, Ca at 0.8 Å, F at 1.6 Å"], "other_endings": ["in the same DFT with ZnO ending in O, Zn₄ at 2.0 Å, O₄ at 2.6 Å, which ranks 0.07 J/m² behind: valence offset −3.04 eV, conduction offset +3.93 eV, dipole −0.61 eV and work of separation 0.82 J/m², with a bare ionisation energy of 7.42 eV for ZnO and F–Zn nearest across (its joined cell's furthest atom, of F, moved 0.84 Å; less sure, for a field in a slab, states deep in a bare slab's gap and a rearranged bare slab)"], "bonding": "shortest distance across 2.03 Å (F–Zn, the film's atom first); contacts within 1.17 times their covalent radii and 0.7 Å of both atoms' shortest: F–Zn 8.3 per nm² at 2.03 Å, Ca–O 8.3 per nm² at 2.41 Å", "structure": {"cell_A": [[6.464, 0.0, 0.0], [-3.232, 5.598, 0.0], [0.0, 0.0, 56.0]], "symbols": "Zn O O O O Zn Zn Zn Zn O O O O Zn Zn Zn Zn O O O O Zn Zn Zn Zn O O O O Zn Zn Zn Zn O O O O Zn Zn Zn Zn O O O O Zn Zn Zn Zn O O O O Zn Zn Zn Zn O O O O Zn Zn Zn Zn O O O O Zn Zn Zn F Ca F F Ca F F Ca F F Ca F F Ca F F Ca F F Ca F F Ca F F Ca F F Ca F F Ca F F Ca F F Ca F F Ca F F Ca F F Ca F F Ca F F Ca F", "substrate_atoms": 72, "positions_from_the_learned_potential_A": [[-1.61, 2.81, 6.94], [4.85, 1.05, 7.78], [3.32, 3.68, 7.78], [1.62, 0.94, 7.86], [-0.09, 3.69, 7.78], [1.62, 4.67, 8.18], [3.12, 1.81, 8.55], [-1.62, 4.8, 8.55], [0.11, 1.8, 8.55], [1.62, 4.66, 10.25], [3.23, 1.87, 10.5], [-1.62, 4.66, 10.5], [-0.01, 1.87, 10.5], [4.85, 0.89, 11.04], [3.19, 3.75, 11.05], [1.61, 0.93, 11.09], [0.04, 3.75, 11.05], [4.85, 0.93, 13.03], [3.23, 3.73, 13.03], [1.62, 0.93, 13.03], [-0.0, 3.73, 13.03], [1.62, 4.66, 13.66], [3.23, 1.87, 13.66], [-1.62, 4.66, 13.66], [-0.0, 1.87, 13.66], [1.62, 4.66, 15.63], [3.23, 1.87, 15.63], [-1.62, 4.66, 15.63], [-0.0, 1.87, 15.63], [4.85, 0.93, 16.26], [3.23, 3.73, 16.26], [1.62, 0.93, 16.26], [-0.0, 3.73, 16.26], [4.85, 0.93, 18.23], [3.23, 3.73, 18.23], [1.62, 0.93, 18.23], [-0.0, 3.73, 18.23], [1.62, 4.66, 18.86], [3.23, 1.87, 18.86], [-1.62, 4.66, 18.86], [-0.0, 1.87, 18.86], [1.62, 4.66, 20.83], [3.23, 1.87, 20.83], [-1.62, 4.66, 20.83], [-0.0, 1.87, 20.83], [4.85, 0.93, 21.46], [3.23, 3.73, 21.46], [1.62, 0.93, 21.46], [-0.0, 3.73, 21.46], [4.85, 0.93, 23.43], [3.23, 3.73, 23.43], [1.62, 0.93, 23.43], [-0.0, 3.73, 23.43], [1.62, 4.66, 24.06], [3.23, 1.87, 24.06], [-1.62, 4.66, 24.06], [-0.0, 1.87, 24.06], [1.62, 4.67, 26.01], [3.22, 1.91, 26.04], [-1.57, 4.65, 26.04], [-0.04, 1.83, 26.04], [4.79, 0.9, 26.69], [3.23, 3.79, 26.69], [1.62, 0.93, 26.58], [0.06, 3.7, 26.68], [4.68, 0.9, 28.65], [3.28, 3.89, 28.65], [1.62, 0.92, 28.58], [0.12, 3.6, 28.64], [3.16, 2.0, 29.03], [-1.46, 4.64, 29.02], [-0.09, 1.74, 29.02], [1.62, 0.89, 49.06], [5.93, 0.89, 48.19], [3.77, 4.62, 47.36], [5.93, 0.89, 45.81], [3.77, 4.63, 44.99], [1.62, 0.89, 44.15], [3.77, 4.63, 42.58], [1.62, 0.9, 41.75], [5.93, 0.9, 40.92], [1.62, 0.89, 39.35], [5.93, 0.9, 38.53], [3.77, 4.63, 37.7], [-0.51, 0.94, 36.14], [3.73, 4.63, 35.3], [1.63, 0.9, 34.47], [3.79, 4.63, 32.8], [1.62, 0.91, 32.24], [-0.36, 1.03, 30.92], [4.85, 2.76, 49.06], [2.7, 2.76, 48.19], [3.77, 0.89, 47.36], [2.69, 2.76, 45.81], [3.77, 0.89, 44.99], [4.85, 2.76, 44.15], [3.77, 0.89, 42.58], [4.85, 2.76, 41.75], [2.69, 2.76, 40.92], [4.85, 2.76, 39.35], [2.69, 2.76, 38.53], [3.77, 0.9, 37.7], [2.72, 2.73, 36.14], [3.8, 0.86, 35.31], [4.84, 2.76, 34.47], [3.79, 0.91, 32.76], [4.85, 2.78, 32.24], [2.69, 2.6, 30.92], [1.62, 4.62, 49.06], [-0.54, 4.62, 48.19], [0.54, 2.76, 47.36], [-0.54, 4.63, 45.81], [0.54, 2.76, 44.99], [1.62, 4.63, 44.15], [0.54, 2.76, 42.58], [1.62, 4.63, 41.75], [-0.54, 4.63, 40.92], [1.62, 4.63, 39.35], [-0.54, 4.63, 38.53], [0.54, 2.76, 37.7], [-0.58, 4.63, 36.14], [0.56, 2.8, 35.3], [1.62, 4.63, 34.6], [0.51, 2.76, 32.82], [1.61, 4.67, 30.2], [-0.72, 4.73, 30.92]], "relaxed_positions_A": [[-1.61, 2.81, 6.94], [4.85, 1.05, 7.78], [3.32, 3.68, 7.78], [1.62, 0.94, 7.86], [-0.09, 3.69, 7.78], [1.62, 4.67, 8.18], [3.12, 1.81, 8.55], [-1.62, 4.8, 8.55], [0.11, 1.8, 8.55], [1.62, 4.66, 10.25], [3.23, 1.87, 10.5], [-1.62, 4.66, 10.5], [-0.01, 1.87, 10.5], [4.85, 0.89, 11.04], [3.19, 3.75, 11.05], [1.61, 0.93, 11.09], [0.04, 3.75, 11.05], [4.85, 0.93, 13.03], [3.23, 3.73, 13.03], [1.62, 0.93, 13.03], [0.0, 3.73, 13.03], [1.62, 4.66, 13.66], [3.23, 1.87, 13.66], [-1.62, 4.66, 13.66], [0.0, 1.87, 13.66], [1.62, 4.66, 15.63], [3.23, 1.87, 15.63], [-1.62, 4.66, 15.63], [0.0, 1.87, 15.63], [4.85, 0.93, 16.26], [3.23, 3.73, 16.26], [1.62, 0.93, 16.26], [0.0, 3.73, 16.26], [4.85, 0.93, 18.23], [3.23, 3.73, 18.23], [1.62, 0.93, 18.23], [0.0, 3.73, 18.23], [1.62, 4.66, 18.86], [3.23, 1.87, 18.86], [-1.62, 4.66, 18.86], [0.0, 1.87, 18.86], [1.62, 4.66, 20.83], [3.23, 1.87, 20.83], [-1.62, 4.66, 20.83], [0.0, 1.87, 20.83], [4.85, 0.93, 21.46], [3.23, 3.73, 21.46], [1.62, 0.93, 21.46], [0.0, 3.73, 21.46], [4.85, 0.93, 23.43], [3.23, 3.73, 23.43], [1.62, 0.93, 23.43], [0.0, 3.73, 23.43], [1.62, 4.66, 24.06], [3.23, 1.87, 24.06], [-1.62, 4.66, 24.06], [0.0, 1.87, 24.06], [1.62, 4.66, 26.0], [3.22, 1.92, 26.03], [-1.57, 4.64, 26.03], [-0.04, 1.83, 26.03], [4.79, 0.89, 26.69], [3.23, 3.8, 26.69], [1.62, 0.93, 26.58], [0.06, 3.69, 26.69], [4.67, 0.89, 28.65], [3.28, 3.9, 28.65], [1.62, 0.92, 28.57], [0.13, 3.59, 28.65], [3.16, 2.01, 29.02], [-1.45, 4.64, 29.02], [-0.09, 1.73, 29.02], [1.62, 0.9, 49.03], [5.93, 0.9, 48.17], [3.77, 4.63, 47.33], [5.93, 0.9, 45.78], [3.77, 4.64, 44.96], [1.62, 0.9, 44.12], [3.77, 4.64, 42.55], [1.62, 0.9, 41.72], [5.93, 0.9, 40.89], [1.62, 0.9, 39.33], [5.93, 0.9, 38.5], [3.77, 4.64, 37.67], [-0.52, 0.94, 36.12], [3.73, 4.64, 35.29], [1.62, 0.91, 34.47], [3.79, 4.63, 32.79], [1.62, 0.91, 32.24], [-0.36, 1.02, 30.91], [4.85, 2.77, 49.03], [2.7, 2.76, 48.17], [3.77, 0.9, 47.33], [2.7, 2.77, 45.78], [3.77, 0.9, 44.96], [4.85, 2.77, 44.12], [3.77, 0.9, 42.55], [4.85, 2.77, 41.72], [2.69, 2.77, 40.89], [4.85, 2.77, 39.33], [2.69, 2.77, 38.5], [3.77, 0.9, 37.67], [2.71, 2.74, 36.12], [3.8, 0.87, 35.29], [4.84, 2.77, 34.46], [3.78, 0.93, 32.77], [4.85, 2.78, 32.23], [2.69, 2.58, 30.91], [1.62, 4.63, 49.03], [-0.54, 4.63, 48.17], [0.54, 2.77, 47.33], [-0.54, 4.63, 45.78], [0.54, 2.77, 44.96], [1.62, 4.63, 44.12], [0.54, 2.77, 42.55], [1.62, 4.64, 41.72], [-0.54, 4.64, 40.89], [1.62, 4.64, 39.33], [-0.54, 4.64, 38.5], [0.54, 2.77, 37.67], [-0.58, 4.64, 36.12], [0.56, 2.81, 35.29], [1.62, 4.64, 34.6], [0.51, 2.77, 32.8], [1.62, 4.66, 30.22], [-0.72, 4.74, 30.91]], "largest_force_eV_per_A": 0.068}, "notes_on_the_results": {"warnings": ["The slab of ZnO carries a field, by which its levels are put 1.05 eV higher at the interface than in its middle. The values are less sure for that.", "Alone, the slab of ZnO has states deep in its gap, as a face that isn't fully reconstructed does. Its bare levels, the dipole and the work may therefore be far from a real surface's, and so may the line-up where the crystals hardly bond.", "The joined cell has rearranged, moving an atom of Ca in CaF₂ by 1.8 Å, and another search could end elsewhere.", "The crystals have begun to react or mix, and the values include that. These atoms have lost at least half of their shortest bonds to their own crystal, and are bonded to the other: 1 Ca of CaF₂ (from F to O)."]}, "run_times": ["structure search with the learned potential PET-MAD and D3 (126 atoms): 263 s on 16 vCPUs (AMD EPYC).", "r²SCAN+rVV10 potentials and edges of a bulk crystal in our DFT code, 2 runs (3 to 4 atoms): 4 to 9 s each on 16 vCPUs (AMD EPYC, Intel Xeon).", "HSE06 band edges of a bulk crystal in our DFT code, 2 runs (3 to 4 atoms): 5 to 13 s each on 16 vCPUs (Intel Xeon).", "r²SCAN+rVV10 relaxation of a slab in our DFT code, 5 runs (54 to 126 atoms): 76 to 343 s each on 16 vCPUs (AMD EPYC).", "r²SCAN+rVV10 single point of a slab in our DFT code, 5 runs (54 to 126 atoms): 28 to 170 s each on 16 vCPUs (AMD EPYC, Intel Xeon)."]}